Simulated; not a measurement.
{"material": "C2/m Y₂Si₂O₇(110) on R-3m Ba₂NF(0001)", "family": "junctions of semiconductors and insulators", "design": {"substrate": "Ba2NF", "film": "Y2Si2O7", "fit": 1}, "method": "One abrupt interface between two stoichiometric slabs in vacuum, at 0 K, with the film strained to the substrate. Indices are on the axes of each space group's standard setting. Each crystal was relaxed beforehand in r²SCAN+rVV10 in VASP. The learned potential PET-MAD ranked its faces and endings, and with D3 chose the arrangement, and but for magnetic metals and some other magnets set the film's thinning and inner displacements and each slab's far face, which DFT holds as they are. r²SCAN+rVV10 in our DFT code (PAW, 480 eV, dipole correction) relaxed up to 6 Å on each side of the interface, and the same atoms of each slab alone, for up to three pairs of endings. The values are those of the pair with the highest work of separation less the cost of its two cuts, which is the potential's less what the bare slabs gain in DFT. Band edges are those of the unstrained bulk crystals in HSE06, plus any spin–orbit shift from r²SCAN in VASP, lined up by the atoms' potentials in each slab's middle, and followed to the interface along any field there.", "check_against_measurements": {"summary": "The valence offsets were compared with published measurements on 103 pairs, whatever face was measured, and the conduction offsets on 40, many of them derived from measured gaps. They were 0.91 and 0.93 eV off (root mean square). Half of the valence offsets were within 0.38 eV, but 19 missed by over 1 eV, and the worst by 3.9 eV. Sorted afterwards, those with a face that is said to be made neutral by a partly filled plane, or with a warning of a field, did no better than predicting no change, and those with a gap of over 6 eV were about 1.2 eV off. The work and the dipole are unchecked. About a fifth of the library was added after this comparison: most of its magnets, ordered alloys and semimetals, every crystal of over 24 atoms, and those with Pr, Nd or a noble gas.", "properties": {"valence offset": {"bar": "missed, with a mean error in a change of 0.92 eV, against a bar of 0.35 and 1.76 for predicting no change", "least_change_taken_as_resolved": "0.95 eV"}, "conduction offset": {"bar": "missed, with a mean error in a change of 0.70 eV, against a bar of 0.35 and 1.42 for predicting no change", "least_change_taken_as_resolved": "0.95 eV"}}}, "known_limit": "Our DFT code often warns that a k-mesh, which is shifted off Γ, lacks the crystal's symmetry. For 107 bulk crystals with that warning, the HSE06 gaps were within 0.1 eV of VASP's. Its effect on the slabs is untested.", "warnings": ["Nothing tests how far the two crystals would react in time, or whether this interface could be grown. Other faces, endings or oxygen contents can give very different values."], "caution": "Some of these results are doubtful; see the notes after them.", "substrate": {"formula": "Ba2NF", "space_group": "R-3m", "lattice_lengths_A": [3.977, 3.977, 19.709], "face": "(0001)", "cells_in_the_ending": 2, "outer_planes_before_relaxing": "F, Ba₂ at 1.8 Å", "on_the_relaxed_bare_face": "each element's outermost atom lies at a depth of 0.0 Å for F, 1.2 Å for Ba and 2.7 Å for N", "hse06_gap_eV": 1.84, "r2scan_rvv10_gap_without_spin_orbit_coupling_eV": 1.1, "spin_orbit_coupling_included": true, "bare_ionisation_energy_eV": 3.51, "bare_electron_affinity_eV": 1.67}, "film": {"formula": "Y2Si2O7", "space_group": "C2/m", "lattice_lengths_A": [6.876, 8.965, 4.718], "face": "(110)", "cells_in_the_ending": 1, "outer_planes_before_relaxing": "O₂, Y at 0.4 Å, Si at 0.9 Å, O at 1.6 Å", "on_the_relaxed_bare_face": "each element's outermost atom lies at a depth of 0.0 Å for O, 0.5 Å for Y and 0.9 Å for Si", "note": "The lattice lengths are the unstrained crystal's, and the bare levels the strained film's.", "hse06_gap_eV": 6.62, "r2scan_rvv10_gap_without_spin_orbit_coupling_eV": 5.37, "spin_orbit_coupling_included": true, "bare_ionisation_energy_eV": 7.78, "bare_electron_affinity_eV": 1.16}, "fit": "3 cells of Y₂Si₂O₇(110) on 6 of Ba₂NF(0001), with [1-1-2] along [1-210], in 82.2 Å² and 228 atoms; the film is strained by +2.3% and +1.2% in the plane and −1.5% along its normal", "values": {"valence_offset_eV": -3.99, "conduction_offset_eV": 0.78, "work_of_separation_J_per_m2": 1.18, "shortest_distance_across_A": 2.16, "interface_dipole_eV": 0.27, "alignment": "straddling (type I), with the lower conduction edge in Ba₂NF and the higher valence edge in Ba₂NF"}, "standard_errors": {}, "definitions": {"valence_offset_eV": "The film's valence edge less the substrate's.", "conduction_offset_eV": "The film's conduction edge less the substrate's.", "work_of_separation_J_per_m2": "The energy to part the interface into two relaxed slabs, with the film still strained.", "shortest_distance_across_A": "The shortest distance between an atom of the substrate and one of the film.", "interface_dipole_eV": "How far joining raises the film's levels against the substrate's, from where a common vacuum level puts them."}, "search": ["the learned potential PET-MAD, with D3's dispersion, relaxed 32 placings, and has a work of separation of 1.26 J/m² for this one", "Ba₂NF(0001) is made neutral by a partly filled outer plane, and ends, before relaxing and in 2 cells of its face, in F, Ba₂ at 1.8 Å", "Y₂Si₂O₇ ends, before relaxing and in one cell of its face, in O₂, Y at 0.4 Å, Si at 0.9 Å, O at 1.6 Å"], "other_endings": [], "bonding": "shortest distance across 2.16 Å (Y–F, the film's atom first); contacts within 1.17 times their covalent radii and 0.7 Å of both atoms' shortest: Y–F 3.7 per nm² at 2.16–2.18 Å, O–Ba 6.1 per nm² at 2.80–3.20 Å", "structure": {"cell_A": [[-7.954, 0.0, 0.0], [-1.988, -10.332, 0.0], [0.0, 0.0, 60.48]], "symbols": "F Ba Ba N N Ba Ba F F Ba Ba N N Ba Ba F F Ba Ba N N Ba Ba F F Ba Ba N N Ba Ba F F Ba Ba N N Ba Ba F F Ba Ba N N Ba Ba F F Ba Ba N N Ba Ba F F Ba Ba N N Ba Ba F F Ba Ba N N Ba Ba F F Ba Ba N N Ba Ba F F Ba Ba N N Ba Ba F F Ba Ba N N Ba Ba F O O Y Si O O O Si Y O O O O Y Si O O O Si Y O O O O Y Si O O O Si Y O O O O Y Si O O O Si Y O O O O Y Si O O O Si Y O O O O Y Si O O O Si Y O O O O Y Si O O O Si Y O O O O Y Si O O O Si Y O O O O Y Si O O O Si Y O O O O Y Si O O O Si Y O O O O Y Si O O O Si Y O O O O Y Si O O O Si Y O O", "substrate_atoms": 96, "positions_from_the_learned_potential_A": [[-7.97, -4.6, 6.64], [-1.95, -5.72, 8.0], [-6.03, -5.78, 7.91], [-7.97, -6.89, 9.39], [-5.97, -3.44, 9.62], [-2.01, -8.05, 11.01], [-7.93, -4.57, 10.96], [-5.97, -5.74, 12.87], [-1.99, -5.74, 12.87], [-7.95, -6.89, 14.65], [-5.97, -3.44, 14.65], [-7.95, -4.59, 16.15], [-1.99, -8.04, 16.15], [-1.99, -5.74, 17.65], [-5.97, -5.74, 17.65], [-5.97, -3.44, 19.44], [-7.95, -6.89, 19.44], [-7.95, -4.59, 21.22], [-1.99, -8.04, 21.22], [-5.97, -5.74, 22.72], [-1.99, -5.74, 22.72], [-7.95, -6.89, 24.22], [-3.98, -6.89, 24.22], [-1.99, -8.04, 26.01], [-7.95, -4.59, 26.01], [-6.01, -5.83, 27.97], [-2.03, -5.77, 27.85], [-3.98, -6.98, 29.42], [-7.99, -6.85, 29.36], [-5.97, -8.18, 31.06], [-2.03, -8.0, 30.84], [-6.24, -5.82, 32.32], [-5.98, -8.04, 6.64], [-7.92, -9.17, 8.0], [-4.04, -9.22, 7.91], [-3.99, -0.0, 9.39], [-3.99, -6.88, 9.62], [-5.99, -1.16, 11.01], [-5.94, -8.02, 10.96], [-3.98, -9.18, 12.87], [-7.95, -9.18, 12.87], [-3.98, -0.0, 14.65], [-3.98, -6.89, 14.65], [-5.97, -8.04, 16.15], [-5.97, -1.15, 16.15], [-7.95, -9.18, 17.65], [-3.98, -9.18, 17.65], [-3.98, -6.89, 19.44], [-3.98, -0.0, 19.44], [-5.97, -8.04, 21.22], [-5.97, -1.15, 21.22], [-3.98, -9.18, 22.72], [-7.95, -9.18, 22.72], [-5.97, -10.33, 24.22], [-9.94, -10.33, 24.22], [-5.97, -1.15, 26.01], [-5.97, -8.04, 26.01], [-4.02, -9.24, 27.92], [-7.95, -9.21, 27.92], [-1.97, -10.21, 29.38], [-4.05, -0.08, 29.45], [-1.87, -1.23, 30.85], [-5.94, -1.15, 30.99], [-3.91, -9.41, 32.36], [-2.01, -1.15, 6.64], [-3.94, -2.28, 8.0], [-8.02, -2.33, 7.91], [-2.0, -3.45, 9.39], [-2.0, -10.33, 9.62], [-4.0, -4.6, 11.01], [-1.96, -1.13, 10.96], [-7.95, -2.3, 12.87], [-3.98, -2.3, 12.87], [-1.99, -3.44, 14.65], [-0.0, -0.0, 14.65], [-1.99, -1.15, 16.15], [-3.98, -4.59, 16.15], [-3.98, -2.3, 17.65], [-7.95, -2.3, 17.65], [-7.95, -0.0, 19.44], [-1.99, -3.44, 19.44], [-1.99, -1.15, 21.22], [-3.98, -4.59, 21.22], [-7.95, -2.3, 22.72], [-3.98, -2.3, 22.72], [-1.99, -3.44, 24.22], [-5.97, -3.44, 24.22], [-3.98, -4.59, 26.01], [-1.99, -1.15, 26.01], [-7.95, -2.32, 27.84], [-4.02, -2.36, 27.95], [-6.07, -3.45, 29.54], [-1.95, -3.44, 29.15], [-8.06, -4.54, 30.84], [-4.11, -4.74, 30.99], [-3.83, -2.39, 32.13], [-6.1, -10.13, 53.58], [-2.16, -9.42, 53.84], [-8.14, -1.19, 53.26], [-3.63, -1.19, 52.92], [-2.11, -1.07, 52.22], [-4.67, -1.5, 51.66], [-7.33, -0.97, 51.29], [-4.52, -8.03, 50.59], [-1.46, -0.96, 50.08], [-0.87, -3.19, 49.82], [-4.5, -9.33, 49.59], [-3.01, -1.53, 48.48], [-7.92, -0.8, 48.43], [-6.06, -9.88, 48.08], [-2.93, -2.9, 47.58], [-1.46, -3.02, 46.88], [-2.77, -9.68, 46.43], [-5.4, -9.46, 45.98], [-3.93, -9.59, 45.28], [-0.8, -2.61, 44.79], [-4.9, -1.36, 44.43], [-1.86, -0.63, 44.39], [-2.35, -3.14, 43.17], [-7.26, -2.41, 43.13], [-3.41, -1.16, 42.77], [-6.9, -1.07, 42.28], [-4.1, -8.08, 41.58], [-8.07, -0.96, 41.13], [-2.75, -0.74, 40.68], [-1.28, -0.87, 39.98], [-4.77, -0.78, 39.48], [-2.91, -9.86, 39.12], [-1.2, -2.24, 39.09], [-6.34, -1.32, 37.88], [-3.36, -0.59, 37.72], [-2.73, -2.83, 37.5], [-5.03, -9.52, 36.96], [-3.56, -9.7, 36.24], [-7.33, -2.38, 35.72], [-2.0, -2.63, 35.35], [-0.53, -2.62, 34.56], [-2.81, -9.47, 34.26], [-0.61, -1.32, 33.58], [-4.87, -0.51, 33.89], [-7.43, -3.24, 53.58], [-3.49, -2.53, 53.84], [-3.5, -4.63, 53.26], [-6.94, -4.64, 52.92], [-5.42, -4.51, 52.22], [-7.98, -4.95, 51.66], [-2.69, -4.41, 51.29], [-5.85, -1.14, 50.59], [-4.78, -4.41, 50.08], [-4.18, -6.63, 49.82], [-5.83, -2.44, 49.59], [-6.32, -4.97, 48.48], [-3.28, -4.24, 48.43], [-7.39, -2.99, 48.08], [-6.24, -6.34, 47.58], [-4.77, -6.47, 46.88], [-4.09, -2.8, 46.43], [-6.73, -2.57, 45.98], [-5.25, -2.7, 45.28], [-4.11, -6.06, 44.79], [-8.21, -4.81, 44.43], [-5.17, -4.08, 44.39], [-5.66, -6.58, 43.17], [-2.62, -5.85, 43.13], [-6.72, -4.6, 42.77], [-2.26, -4.51, 42.28], [-5.43, -1.19, 41.58], [-3.43, -4.41, 41.13], [-6.06, -4.19, 40.68], [-4.59, -4.31, 39.98], [-8.09, -4.22, 39.48], [-4.24, -2.98, 39.12], [-4.51, -5.69, 39.09], [-1.67, -4.78, 37.99], [-6.65, -4.02, 37.72], [-6.05, -6.23, 37.5], [-6.26, -2.65, 36.93], [-4.77, -2.83, 36.28], [-2.82, -5.64, 35.96], [-5.33, -6.16, 35.34], [-3.8, -5.97, 34.68], [-3.94, -2.51, 34.31], [-3.9, -4.65, 33.75], [-8.17, -4.03, 33.82], [-2.79, -6.68, 53.58], [-6.8, -5.98, 53.84], [-6.82, -8.08, 53.26], [-2.3, -8.08, 52.92], [-8.74, -7.95, 52.22], [-3.35, -8.39, 51.66], [-6.0, -7.85, 51.29], [-1.21, -4.58, 50.59], [-8.09, -7.85, 50.08], [-7.49, -10.07, 49.82], [-1.19, -5.88, 49.59], [-1.69, -8.41, 48.48], [-6.6, -7.68, 48.43], [-2.75, -6.43, 48.08], [-9.56, -9.79, 47.58], [-8.08, -9.91, 46.88], [-7.41, -6.24, 46.43], [-2.09, -6.02, 45.98], [-8.57, -6.15, 45.28], [-7.43, -9.5, 44.79], [-3.58, -8.25, 44.43], [-8.49, -7.52, 44.39], [-8.97, -10.03, 43.17], [-5.93, -9.3, 43.13], [-2.08, -8.05, 42.77], [-5.58, -7.95, 42.28], [-8.74, -4.64, 41.58], [-6.74, -7.85, 41.13], [-9.38, -7.63, 40.68], [-7.9, -7.76, 39.98], [-3.45, -7.67, 39.48], [-7.55, -6.42, 39.12], [-7.82, -9.13, 39.09], [-5.03, -8.22, 37.94], [-2.01, -7.47, 37.72], [-9.38, -9.67, 37.49], [-1.63, -6.07, 37.0], [-8.12, -6.24, 36.27], [-6.2, -9.19, 35.85], [-8.79, -9.55, 35.3], [-7.28, -9.47, 34.63], [-7.24, -6.02, 34.27], [-7.34, -8.16, 33.64], [-3.22, -7.3, 33.96]], "relaxed_positions_A": [[-7.97, -4.6, 6.64], [-1.95, -5.72, 8.0], [-6.03, -5.78, 7.91], [-7.97, -6.89, 9.39], [-5.97, -3.44, 9.62], [-2.01, -8.05, 11.01], [-7.93, -4.57, 10.96], [-5.97, -5.74, 12.87], [-1.99, -5.74, 12.87], [-7.95, -6.89, 14.65], [-5.97, -3.44, 14.65], [-7.95, -4.59, 16.15], [-1.99, -8.04, 16.15], [-1.99, -5.74, 17.65], [-5.97, -5.74, 17.65], [-5.97, -3.44, 19.44], [-7.95, -6.89, 19.44], [-7.95, -4.59, 21.22], [-1.99, -8.04, 21.22], [-5.97, -5.74, 22.72], [-1.99, -5.74, 22.72], [-7.95, -6.89, 24.22], [-3.98, -6.89, 24.22], [-1.99, -8.04, 26.01], [-7.95, -4.59, 26.01], [-6.0, -5.82, 27.86], [-2.02, -5.76, 27.74], [-3.96, -6.98, 29.34], [-7.95, -6.85, 29.27], [-5.98, -8.18, 30.95], [-2.03, -8.0, 30.73], [-6.23, -5.81, 32.24], [-5.98, -8.04, 6.64], [-7.92, -9.17, 8.0], [-4.04, -9.22, 7.91], [-3.99, -0.0, 9.39], [-3.99, -6.88, 9.62], [-5.99, -1.16, 11.01], [-5.94, -8.02, 10.96], [-3.98, -9.18, 12.87], [-7.95, -9.18, 12.87], [-3.98, 0.0, 14.65], [-3.98, -6.89, 14.65], [-5.97, -8.04, 16.15], [-5.97, -1.15, 16.15], [-7.95, -9.18, 17.65], [-3.98, -9.18, 17.65], [-3.98, -6.89, 19.44], [-3.98, 0.0, 19.44], [-5.97, -8.04, 21.22], [-5.97, -1.15, 21.22], [-3.98, -9.18, 22.72], [-7.95, -9.18, 22.72], [-5.97, -10.33, 24.22], [-9.94, -10.33, 24.22], [-5.97, -1.15, 26.01], [-5.97, -8.04, 26.01], [-4.01, -9.24, 27.81], [-7.94, -9.21, 27.82], [-1.98, -10.21, 29.28], [-4.02, -0.08, 29.37], [-1.88, -1.23, 30.74], [-5.94, -1.15, 30.88], [-3.9, -9.4, 32.26], [-2.01, -1.15, 6.64], [-3.94, -2.28, 8.0], [-8.02, -2.33, 7.91], [-2.0, -3.45, 9.39], [-2.0, -10.33, 9.62], [-4.0, -4.6, 11.01], [-1.96, -1.13, 10.96], [-7.95, -2.3, 12.87], [-3.98, -2.3, 12.87], [-1.99, -3.44, 14.65], [0.0, 0.0, 14.65], [-1.99, -1.15, 16.15], [-3.98, -4.59, 16.15], [-3.98, -2.3, 17.65], [-7.95, -2.3, 17.65], [-7.95, 0.0, 19.44], [-1.99, -3.44, 19.44], [-1.99, -1.15, 21.22], [-3.98, -4.59, 21.22], [-7.95, -2.3, 22.72], [-3.98, -2.3, 22.72], [-1.99, -3.44, 24.22], [-5.97, -3.44, 24.22], [-3.98, -4.59, 26.01], [-1.99, -1.15, 26.01], [-7.93, -2.31, 27.73], [-4.01, -2.36, 27.84], [-6.06, -3.46, 29.47], [-1.94, -3.43, 29.05], [-8.07, -4.56, 30.72], [-4.12, -4.73, 30.89], [-3.84, -2.38, 32.04], [-6.1, -10.12, 53.49], [-2.16, -9.41, 53.74], [-8.14, -1.18, 53.17], [-3.63, -1.19, 52.83], [-2.11, -1.06, 52.12], [-4.67, -1.5, 51.57], [-7.32, -0.96, 51.2], [-4.52, -8.02, 50.49], [-1.46, -0.96, 49.98], [-0.86, -3.18, 49.72], [-4.5, -9.32, 49.49], [-3.01, -1.52, 48.38], [-7.92, -0.79, 48.34], [-6.06, -9.87, 47.98], [-2.93, -2.89, 47.48], [-1.45, -3.02, 46.78], [-2.77, -9.68, 46.34], [-5.4, -9.45, 45.89], [-3.93, -9.58, 45.19], [-0.79, -2.61, 44.69], [-4.9, -1.36, 44.33], [-1.86, -0.62, 44.29], [-2.34, -3.13, 43.08], [-7.26, -2.4, 43.03], [-3.41, -1.15, 42.67], [-6.9, -1.06, 42.18], [-4.1, -8.07, 41.48], [-8.07, -0.96, 41.03], [-2.75, -0.74, 40.58], [-1.27, -0.86, 39.88], [-4.77, -0.77, 39.39], [-2.91, -9.86, 39.03], [-1.19, -2.24, 38.99], [-6.34, -1.31, 37.83], [-3.35, -0.59, 37.65], [-2.73, -2.83, 37.39], [-5.03, -9.52, 36.88], [-3.56, -9.68, 36.16], [-7.36, -2.34, 35.68], [-2.0, -2.62, 35.26], [-0.52, -2.59, 34.49], [-2.82, -9.44, 34.16], [-0.61, -1.29, 33.51], [-4.86, -0.49, 33.82], [-7.42, -3.23, 53.49], [-3.49, -2.52, 53.74], [-3.5, -4.63, 53.17], [-6.94, -4.63, 52.83], [-5.42, -4.5, 52.12], [-7.98, -4.94, 51.57], [-2.68, -4.4, 51.2], [-5.85, -1.13, 50.49], [-4.77, -4.4, 49.98], [-4.18, -6.62, 49.72], [-5.82, -2.43, 49.49], [-6.32, -4.96, 48.38], [-3.28, -4.23, 48.34], [-7.38, -2.98, 47.98], [-6.24, -6.34, 47.48], [-4.77, -6.46, 46.78], [-4.09, -2.79, 46.34], [-6.73, -2.57, 45.89], [-5.25, -2.7, 45.19], [-4.11, -6.05, 44.69], [-8.21, -4.8, 44.33], [-5.17, -4.07, 44.29], [-5.66, -6.58, 43.08], [-2.62, -5.85, 43.03], [-6.72, -4.6, 42.67], [-2.26, -4.5, 42.18], [-5.43, -1.19, 41.48], [-3.43, -4.4, 41.03], [-6.06, -4.18, 40.58], [-4.59, -4.31, 39.88], [-8.08, -4.22, 39.39], [-4.23, -2.97, 39.03], [-4.51, -5.68, 38.99], [-1.67, -4.77, 37.93], [-6.64, -4.01, 37.64], [-6.05, -6.23, 37.39], [-6.26, -2.64, 36.86], [-4.77, -2.81, 36.2], [-2.84, -5.62, 35.9], [-5.34, -6.15, 35.25], [-3.81, -5.95, 34.6], [-3.93, -2.49, 34.19], [-3.9, -4.62, 33.68], [-8.13, -3.99, 33.75], [-2.78, -6.68, 53.49], [-6.8, -5.97, 53.74], [-6.81, -8.07, 53.17], [-2.3, -8.07, 52.83], [-8.73, -7.95, 52.12], [-3.34, -8.39, 51.57], [-6.0, -7.85, 51.2], [-1.21, -4.58, 50.49], [-8.09, -7.85, 49.98], [-7.49, -10.07, 49.72], [-1.18, -5.88, 49.49], [-1.68, -8.41, 48.38], [-6.6, -7.68, 48.34], [-2.74, -6.43, 47.98], [-9.56, -9.78, 47.48], [-8.08, -9.91, 46.78], [-7.4, -6.23, 46.34], [-2.09, -6.01, 45.89], [-8.57, -6.14, 45.19], [-7.42, -9.49, 44.69], [-3.57, -8.24, 44.33], [-8.49, -7.51, 44.29], [-8.97, -10.02, 43.08], [-5.93, -9.29, 43.03], [-2.08, -8.04, 42.67], [-5.58, -7.95, 42.18], [-8.74, -4.63, 41.48], [-6.74, -7.85, 41.03], [-9.38, -7.62, 40.58], [-7.9, -7.75, 39.88], [-3.44, -7.66, 39.39], [-7.55, -6.41, 39.03], [-7.82, -9.13, 38.99], [-5.03, -8.21, 37.87], [-2.0, -7.47, 37.65], [-9.38, -9.67, 37.37], [-1.63, -6.06, 36.91], [-8.12, -6.22, 36.19], [-6.22, -9.17, 35.8], [-8.8, -9.54, 35.22], [-7.29, -9.45, 34.55], [-7.24, -6.01, 34.16], [-7.35, -8.15, 33.57], [-3.23, -7.27, 33.88]], "largest_force_eV_per_A": 0.036}, "notes_on_the_results": {"warnings": ["Ba₂NF's bare levels, and so the dipole, are those of its partly filled plane, and may be far from a real surface's. So may the line-up, where the crystals hardly bond.", "The joined cell has rearranged, moving an atom of F in Ba₂NF by 3.9 Å, and another search could end elsewhere.", "Alone, the slab of Ba₂NF has rearranged, moving an atom of F by 4.0 Å, much as in the joined cell. Its bare levels are that slab's, and the work is measured against it."]}, "run_times": ["structure search with the learned potential PET-MAD and D3 (228 atoms): 557 s on 16 vCPUs (AMD EPYC).", "r²SCAN+rVV10 potentials and edges of a bulk crystal in our DFT code, 2 runs (4 to 11 atoms): 5 to 6 s each on 16 vCPUs (AMD EPYC).", "HSE06 band edges of a bulk crystal in our DFT code, 2 runs (4 to 11 atoms): 5 to 8 s each on 16 vCPUs (AMD EPYC).", "r²SCAN+rVV10 relaxation of a slab in our DFT code, 3 runs (96 to 228 atoms): 80 to 790 s each on 16 vCPUs (AMD EPYC, Intel Xeon).", "r²SCAN+rVV10 single point of a slab in our DFT code, 3 runs (96 to 228 atoms): 91 to 300 s each on 16 vCPUs (AMD EPYC, Intel Xeon)."]}